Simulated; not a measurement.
{"material": "Fm-3m Rb₂Te(111) on Fm-3m Xe(100)", "family": "junctions of semiconductors and insulators", "design": {"substrate": "Xe", "film": "Rb2Te", "fit": 1}, "method": "One abrupt interface between two stoichiometric slabs in vacuum, at 0 K, with the film strained to the substrate. Indices are on the axes of each space group's standard setting. Each crystal was relaxed beforehand in r²SCAN+rVV10 in VASP. The learned potential PET-MAD ranked its faces and endings, and with D3 chose the arrangement, and but for magnetic metals and some other magnets set the film's thinning and inner displacements and each slab's far face, which DFT holds as they are. r²SCAN+rVV10 in our DFT code (PAW, 480 eV, dipole correction) relaxed up to 6 Å on each side of the interface, and the same atoms of each slab alone, for up to three pairs of endings. The values are those of the pair with the highest work of separation less the cost of its two cuts, which is the potential's less what the bare slabs gain in DFT. Band edges are those of the unstrained bulk crystals in HSE06, plus any spin–orbit shift from r²SCAN in VASP, lined up by the atoms' potentials in each slab's middle, and followed to the interface along any field there.", "check_against_measurements": {"summary": "The valence offsets were compared with published measurements on 103 pairs, whatever face was measured, and the conduction offsets on 40, many of them derived from measured gaps. They were 0.91 and 0.93 eV off (root mean square). Half of the valence offsets were within 0.38 eV, but 19 missed by over 1 eV, and the worst by 3.9 eV. Sorted afterwards, those with a face that is said to be made neutral by a partly filled plane, or with a warning of a field, did no better than predicting no change, and those with a gap of over 6 eV were about 1.2 eV off. The work and the dipole are unchecked. About a fifth of the library was added after this comparison: most of its magnets, ordered alloys and semimetals, every crystal of over 24 atoms, and those with Pr, Nd or a noble gas.", "properties": {"valence offset": {"bar": "missed, with a mean error in a change of 0.92 eV, against a bar of 0.35 and 1.76 for predicting no change", "least_change_taken_as_resolved": "0.95 eV"}, "conduction offset": {"bar": "missed, with a mean error in a change of 0.70 eV, against a bar of 0.35 and 1.42 for predicting no change", "least_change_taken_as_resolved": "0.95 eV"}}}, "known_limit": "Our DFT code often warns that a k-mesh, which is shifted off Γ, lacks the crystal's symmetry. For 107 bulk crystals with that warning, the HSE06 gaps were within 0.1 eV of VASP's. Its effect on the slabs is untested.", "warnings": ["Nothing tests how far the two crystals would react in time, or whether this interface could be grown. Other faces, endings or oxygen contents can give very different values."], "substrate": {"formula": "Xe", "space_group": "Fm-3m", "lattice_lengths_A": [6.121, 6.121, 6.121], "face": "(100)", "cells_in_the_ending": 1, "outer_planes_before_relaxing": "Xe, Xe at 3.1 Å", "hse06_gap_eV": 6.97, "r2scan_rvv10_gap_without_spin_orbit_coupling_eV": 6.83, "spin_orbit_coupling_included": true, "bare_ionisation_energy_eV": 7.96, "bare_electron_affinity_eV": 0.99}, "film": {"formula": "Rb2Te", "space_group": "Fm-3m", "lattice_lengths_A": [8.488, 8.488, 8.488], "face": "(111)", "cells_in_the_ending": 1, "outer_planes_before_relaxing": "Rb, Te at 1.2 Å, Rb at 2.5 Å", "on_the_relaxed_bare_face": "each element's outermost atom lies at a depth of 0.0 Å for Rb and 1.2 Å for Te", "note": "The lattice lengths are the unstrained crystal's, and the bare levels the strained film's.", "hse06_gap_eV": 2.52, "r2scan_rvv10_gap_without_spin_orbit_coupling_eV": 2.21, "spin_orbit_coupling_included": true, "bare_ionisation_energy_eV": 3.49, "bare_electron_affinity_eV": 0.97}, "fit": "3 cells of Rb₂Te(111) on 5 of Xe(100), with [10-1] along [001], in 93.7 Å² and 66 atoms; the film is strained by +2.0% and −1.9% in the plane and +0.0% along its normal", "values": {"valence_offset_eV": 4.37, "conduction_offset_eV": -0.08, "work_of_separation_J_per_m2": 0.1, "shortest_distance_across_A": 3.88, "interface_dipole_eV": -0.1, "alignment": "between types I and II, as the two conduction edges are nearly level"}, "standard_errors": {}, "definitions": {"valence_offset_eV": "The film's valence edge less the substrate's.", "conduction_offset_eV": "The film's conduction edge less the substrate's.", "work_of_separation_J_per_m2": "The energy to part the interface into two relaxed slabs, with the film still strained.", "shortest_distance_across_A": "The shortest distance between an atom of the substrate and one of the film.", "interface_dipole_eV": "How far joining raises the film's levels against the substrate's, from where a common vacuum level puts them."}, "search": ["the learned potential PET-MAD, with D3's dispersion, relaxed 32 placings, and has a work of separation of 0.05 J/m² for this one", "Rb₂Te ends, before relaxing and in one cell of its face, in Rb, Te at 1.2 Å, Rb at 2.5 Å"], "other_endings": [], "bonding": "shortest distance across 3.88 Å (Rb–Xe, the film's atom first); contacts within 1.17 times their covalent radii and 0.7 Å of both atoms' shortest: Rb–Xe 4.3 per nm² at 3.88–4.12 Å", "structure": {"cell_A": [[4.328, 4.328, 0.0], [-12.984, 8.656, 0.0], [0.0, 0.0, 50.4]], "symbols": "Xe Xe Xe Xe Xe Xe Xe Xe Xe Xe Xe Xe Xe Xe Xe Xe Xe Xe Xe Xe Xe Xe Xe Xe Xe Xe Xe Xe Xe Xe Rb Te Rb Rb Te Rb Rb Te Rb Rb Te Rb Rb Te Rb Rb Te Rb Rb Te Rb Rb Te Rb Rb Te Rb Rb Te Rb Rb Te Rb Rb Te Rb", "substrate_atoms": 30, "positions_from_the_learned_potential_A": [[-6.52, 10.83, 7.11], [-8.67, 8.65, 10.27], [-6.49, 10.82, 13.39], [-8.66, 8.66, 16.45], [-6.51, 10.82, 19.57], [-8.63, 8.64, 22.72], [-2.19, 6.5, 7.11], [-4.34, 4.32, 10.27], [-2.16, 6.49, 13.39], [-4.33, 4.33, 16.45], [-2.14, 6.47, 19.56], [-4.33, 4.33, 22.67], [-6.52, 6.5, 7.11], [-4.34, 8.65, 10.27], [-6.49, 6.49, 13.39], [-4.33, 8.66, 16.45], [-6.5, 6.49, 19.55], [-4.29, 8.65, 22.54], [2.14, 2.17, 7.11], [4.32, 4.32, 10.27], [-10.82, 10.82, 13.39], [0.0, 0.0, 16.45], [2.15, 2.15, 19.57], [-8.65, 12.97, 22.64], [-2.19, 2.17, 7.11], [-0.01, 4.32, 10.27], [-2.16, 2.16, 13.39], [0.0, 4.33, 16.45], [-2.17, 2.15, 19.58], [0.01, 4.31, 22.7], [-0.6, 3.05, 43.29], [-3.02, 5.47, 42.11], [0.34, 6.45, 40.84], [-2.99, 5.44, 38.41], [0.36, 6.42, 37.18], [-0.62, 3.07, 35.95], [0.38, 6.4, 33.51], [-0.6, 3.05, 32.28], [-3.02, 5.47, 31.05], [-0.56, 3.02, 28.61], [-2.99, 5.45, 27.4], [0.37, 6.43, 26.21], [-7.81, 10.26, 43.29], [2.75, 4.02, 42.11], [-11.2, 9.34, 40.84], [2.78, 3.99, 38.41], [-11.18, 9.3, 37.18], [-7.83, 10.28, 35.95], [-11.17, 9.28, 33.51], [-7.82, 10.26, 32.28], [2.75, 4.03, 31.05], [-7.78, 10.24, 28.62], [2.78, 4.01, 27.4], [-11.17, 9.3, 26.19], [-6.37, 4.49, 43.29], [-8.79, 6.91, 42.11], [-5.43, 7.89, 40.84], [-8.76, 6.88, 38.41], [-5.41, 7.86, 37.18], [-6.39, 4.51, 35.95], [-5.39, 7.84, 33.51], [-6.37, 4.49, 32.28], [-8.79, 6.92, 31.05], [-6.33, 4.46, 28.61], [-8.77, 6.89, 27.41], [-5.41, 7.87, 26.23]], "relaxed_positions_A": [[-6.52, 10.83, 7.11], [-8.67, 8.65, 10.27], [-6.49, 10.82, 13.39], [-8.66, 8.66, 16.45], [-6.5, 10.82, 19.57], [-8.64, 8.67, 22.78], [-2.19, 6.5, 7.11], [-4.34, 4.32, 10.27], [-2.16, 6.49, 13.39], [-4.33, 4.33, 16.45], [-2.15, 6.47, 19.57], [-4.34, 4.36, 22.74], [-6.52, 6.5, 7.11], [-4.34, 8.65, 10.27], [-6.49, 6.49, 13.39], [-4.33, 8.66, 16.45], [-6.49, 6.5, 19.55], [-4.29, 8.7, 22.59], [2.14, 2.17, 7.11], [4.32, 4.32, 10.27], [-10.82, 10.82, 13.39], [0.0, 0.0, 16.45], [2.16, 2.15, 19.57], [-8.68, 12.99, 22.68], [-2.19, 2.17, 7.11], [-0.01, 4.32, 10.27], [-2.16, 2.16, 13.39], [0.0, 4.33, 16.45], [-2.17, 2.16, 19.58], [-0.0, 4.32, 22.74], [-0.6, 3.05, 43.25], [-3.02, 5.47, 42.07], [0.34, 6.45, 40.8], [-2.99, 5.44, 38.37], [0.36, 6.42, 37.14], [-0.62, 3.07, 35.91], [0.38, 6.4, 33.47], [-0.6, 3.05, 32.24], [-3.02, 5.48, 31.01], [-0.56, 3.02, 28.58], [-2.98, 5.45, 27.32], [0.37, 6.44, 26.17], [-7.81, 10.26, 43.25], [2.75, 4.03, 42.07], [-11.2, 9.34, 40.8], [2.78, 4.0, 38.37], [-11.18, 9.3, 37.14], [-7.83, 10.29, 35.91], [-11.16, 9.29, 33.47], [-7.81, 10.27, 32.24], [2.75, 4.03, 31.01], [-7.79, 10.24, 28.59], [2.79, 4.01, 27.31], [-11.17, 9.32, 26.16], [-6.37, 4.49, 43.25], [-8.79, 6.91, 42.07], [-5.43, 7.9, 40.8], [-8.76, 6.88, 38.37], [-5.41, 7.86, 37.14], [-6.39, 4.52, 35.91], [-5.39, 7.84, 33.47], [-6.37, 4.5, 32.24], [-8.79, 6.92, 31.01], [-6.34, 4.46, 28.58], [-8.77, 6.88, 27.33], [-5.43, 7.86, 26.2]], "largest_force_eV_per_A": 0.035}, "run_times": ["structure search with the learned potential PET-MAD and D3 (66 atoms): 127 s on 16 vCPUs (AMD EPYC).", "r²SCAN+rVV10 potentials and edges of a bulk crystal in our DFT code, 2 runs (1 to 3 atoms): 4 s each on 16 vCPUs (AMD EPYC).", "HSE06 band edges of a bulk crystal in our DFT code, 2 runs (1 to 3 atoms): 5 to 6 s each on 16 vCPUs (AMD EPYC).", "r²SCAN+rVV10 relaxation of a slab in our DFT code, 3 runs (30 to 66 atoms): 39 to 449 s each on 16 vCPUs (Intel Xeon).", "r²SCAN+rVV10 single point of a slab in our DFT code, 3 runs (30 to 66 atoms): 35 to 94 s each on 16 vCPUs (Intel Xeon)."]}